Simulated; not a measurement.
{"formula": "Ag2ZrAl", "space_group": "Fm-3m", "property": "orbital make-up of the electronic states", "method": {"name": "r²SCAN, with Löwdin's projections of the states", "program": "our DFT code", "known_error": "In our tests on 61 crystals, our DFT code and VASP agreed within 0.05 eV on a centre and 1 point on a share nine times in ten, but another choice of orbitals often changes a share by 10 to 60% of itself, and typically moves a centre by 0.1 eV, or by 0.3 for an early metal's d and 0.7 for a metal's p."}, "notes": ["Our DFT code projects the states on free atoms' orbitals, made orthogonal by Löwdin's method, and our own script averages over energy, so counts and shares are approximate.", "A shell's centre is the mean energy of the middle 80% of its filled states, over all its element's atoms, and its marks are the means around their 10% and 90% points. Its count includes its share of the bonds, so a formally empty shell has one too.", "Energies are from the Fermi level, and states are counted down to −12 eV, or −17 for Zr 4d and Al 3p. A shell may have gaps between its marks, so its centre is a mean and needn't be a level. Weight in a distant band can pull a mark far out, and the centre too.", "Densities of states are of both spins, and are converged to about 5%, except beside narrow peaks and in dips. Those at the Fermi level are averaged over about 0.1 eV, so beside a steep edge they take in its tail.", "The rest of the states lies in shells that aren't named, such as most elements' outer s, or in no orbital, as between the atoms. Most metals' empty p shells aren't projected on, so their neighbours' counts and shares take in part of that weight."], "structure": {"cell": {"a": 6.599}, "sites": [["Ag", "8c", 0.25, 0.25, 0.25], ["Zr", "4a", 0, 0, 0], ["Al", "4b", 0.5, 0.5, 0.5]], "relaxed_in": "r²SCAN", "starting_structure": "a guess, made by putting other elements into a known structure and scaling its cell"}, "values": {"filled_shells": {"Ag 4d": {"electrons_per_atom": 9.7, "centre_eV": -5.93, "lower_mark_eV": -6.7, "upper_mark_eV": -4.8}, "Zr 4d": {"electrons_per_atom": 3.2, "centre_eV": -2.65, "lower_mark_eV": -6.6, "upper_mark_eV": -0.5}, "Al 3p": {"electrons_per_atom": 2.8, "centre_eV": -3.28, "lower_mark_eV": -6.6, "upper_mark_eV": -1.0}}, "states_at_the_fermi_level_per_eV_per_atom": 0.33, "mean_states_per_eV_per_atom_in_ranges_from_the_fermi_level": {"−1.5 to 0 eV": 0.37, "−0.3 to 0 eV": 0.3, "0 to 0.3 eV": 0.41, "0 to 1.5 eV": 0.74}, "shares_at_the_fermi_level_percent": {"Zr 4d": 62, "Al 3p": 16, "Ag 4d": 8, "the rest": 15}, "states_at_the_fermi_level_per_eV_per_atom_of_its_element": {"Ag 4d": 0.055, "Zr 4d": 0.83, "Al 3p": 0.21}}, "ground_state": {"method": "r²SCAN", "program": "our DFT code", "energy_above_hull_meV_per_atom": 110, "magnetic_order": "none"}, "notes_on_the_results": {"notes": ["Within 1.5 eV of the Fermi level the density of states, per eV and atom and averaged over about 0.1 eV, is highest (1.26) at +0.90 eV. It stays above half of that from +0.73 to +1.48 eV. Within 1.5 eV of the Fermi level it is lowest (0.22) at −0.50 eV."]}, "run_times": {"this_property": ["Our DFT code, r²SCAN single point with density of states (4 atoms, 9×9×9 k-mesh, 17×17×17 k-mesh for the density of states): 10 s on 4 vCPUs (AMD EPYC)."]}}